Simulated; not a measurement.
{"formula": "Y2ScSbO7", "space_group": "Imma", "property": "phonon spectrum", "method": {"name": "harmonic phonons by finite displacements in r²SCAN", "program": "The DFT code for the forces and phonopy 4.13 for the interpolation, with our own scripts for the force constants and sums", "known_error": "In our tests of r²SCAN on insulators without moments, the highest optical frequency at Γ, without any longitudinal shift, was typically 1.3% from the measured one (91 crystals) and the entropy at 298 K 1.2% (62), with nine in ten within about 6 and 4%, but one soft polar mode was 30% too low."}, "notes": ["The force constants are from frozen waves at 5 distinct wavevectors, on a superlattice that is at least 14 Å across.", "The LO–TO splitting is from Born charges and ε∞ found by perturbation theory with r²SCAN.", "The sums over the modes are given whether or not the crystal survives to each temperature, and leave out anharmonicity and thermal expansion.", "An instability between the calculated wavevectors could be missed, as could a weak one to a uniform strain.", "The Debye temperature is that of a Debye spectrum with the same mean frequency, and can lie far from the usual one, which rests on the sound waves.", "The dispersion's lines are in the reciprocal axes of the conventional cell, and run from Γ up to the wave that doubles the primitive cell. A point with * is interpolated, which is least sure for the lowest branches, and can make a real mode imaginary. At ζ = 0 the longitudinal modes have their shift for that direction.", "Wavevectors q are in the reciprocal axes of the conventional cell.", "The values leave out spin–orbit coupling.", "The remaining notes are on the crystal's structure and ground state.", "The gap in r²SCAN is typically 20 to 30% too narrow, by our tests."], "values": {"has_imaginary_modes": false, "highest_frequency_cm-1": 822, "optical_frequencies_at_gamma_cm-1": [67, 74, 75, 112, 118, 123, 125, 126, 163, 163, 168, 175, 177, 187, 193, 200, 219, 222, 234, 242, 244, 248, 260, 264, 288, 299, 302, 313, 321, 329, 330, 340, 346, 348, 352, 358, 380, 394, 396, 420, 422, 423, 431, 441, 444, 449, 474, 497, 504, 507, 520, 540, 570, 595, 625, 633, 651, 672, 706, 727, 763, 774, 812], "frequencies_at_zone_boundary_cm-1": {"q = (0, 1/2, 1/2)": [70, 82, 87, 96, 97, 126, 127, 129, 129, 151, 155, 159, 163, 168, 172, 176, 181, 190, 204, 212, 220, 225, 226, 242, 243, 247, 282, 290, 302, 311, 325, 330, 330, 333, 343, 350, 354, 376, 381, 386, 391, 400, 401, 407, 421, 429, 442, 442, 457, 469, 484, 528, 538, 539, 569, 571, 611, 615, 640, 680, 696, 701, 721, 746, 809, 817], "q = (0, 0, 1)": [72, 78, 90, 100, 107, 112, 116, 122, 144, 153, 157, 165, 168, 170, 177, 181, 184, 192, 202, 210, 214, 225, 240, 244, 263, 266, 273, 277, 293, 294, 317, 328, 336, 350, 351, 358, 358, 363, 372, 386, 390, 391, 395, 401, 403, 429, 450, 450, 450, 459, 477, 505, 558, 564, 570, 574, 598, 615, 636, 657, 678, 742, 752, 763, 771, 822], "q = (1/2, 0, 1/2)": [75, 82, 87, 94, 98, 113, 122, 127, 130, 155, 157, 159, 161, 162, 166, 168, 171, 195, 198, 223, 229, 238, 246, 246, 257, 266, 282, 284, 304, 304, 314, 317, 331, 332, 334, 345, 355, 357, 380, 386, 394, 403, 409, 411, 416, 424, 435, 443, 446, 458, 516, 526, 548, 555, 557, 569, 610, 625, 648, 654, 688, 699, 758, 771, 772, 816], "q = (1/2, 1/2, 0)": [82, 82, 99, 99, 108, 108, 110, 110, 156, 156, 161, 161, 166, 166, 179, 179, 180, 180, 206, 206, 228, 228, 248, 248, 267, 267, 284, 284, 285, 285, 317, 317, 340, 340, 346, 346, 356, 356, 378, 378, 391, 391, 408, 408, 425, 425, 433, 433, 449, 449, 530, 530, 535, 535, 579, 579, 602, 602, 668, 668, 695, 695, 740, 740, 811, 811]}, "dispersion_cm-1": {"(ζ, 0, 0)": {"ζ = 0": [0, 0, 0, 67, 74, 75, 112, 123, 125, 126, 136, 163, 163, 175, 177, 181, 193, 193, 200, 219, 222, 234, 244, 248, 257, 264, 277, 288, 299, 302, 313, 329, 329, 330, 340, 346, 348, 352, 358, 380, 396, 420, 422, 423, 431, 441, 444, 445, 474, 487, 497, 507, 520, 540, 570, 587, 595, 625, 633, 651, 706, 727, 737, 763, 774, 812], "ζ = 1/2*": [77, 85, 85, 93, 96, 110, 128, 131, 134, 141, 148, 154, 157, 159, 166, 178, 179, 194, 206, 224, 235, 237, 240, 247, 253, 277, 282, 292, 293, 305, 309, 319, 329, 330, 335, 343, 348, 363, 380, 389, 390, 400, 404, 418, 420, 428, 429, 444, 454, 456, 515, 518, 546, 555, 568, 582, 605, 616, 632, 644, 699, 730, 742, 769, 772, 816], "ζ = 1": [72, 78, 90, 100, 107, 112, 116, 122, 144, 153, 157, 165, 168, 170, 177, 181, 184, 192, 202, 210, 214, 225, 240, 244, 263, 266, 273, 277, 293, 294, 317, 328, 336, 350, 351, 358, 358, 363, 372, 386, 390, 391, 395, 401, 403, 429, 450, 450, 450, 459, 477, 505, 558, 564, 570, 574, 598, 615, 636, 657, 678, 742, 752, 763, 771, 822]}, "(0, ζ, 0)": {"ζ = 0": [0, 0, 0, 67, 75, 76, 112, 118, 125, 126, 134, 163, 163, 168, 176, 184, 187, 193, 200, 219, 222, 242, 244, 248, 255, 260, 264, 288, 299, 309, 313, 321, 330, 340, 343, 346, 348, 358, 380, 391, 394, 396, 422, 423, 431, 441, 444, 449, 474, 497, 504, 507, 520, 540, 565, 570, 595, 625, 633, 672, 701, 706, 727, 763, 795, 812], "ζ = 1/2*": [74, 86, 90, 92, 108, 112, 129, 137, 143, 145, 147, 154, 164, 167, 169, 177, 182, 191, 203, 210, 211, 228, 228, 236, 247, 268, 274, 290, 291, 314, 323, 326, 332, 338, 345, 346, 358, 375, 380, 381, 396, 400, 402, 408, 417, 432, 439, 447, 447, 479, 484, 526, 534, 545, 574, 577, 595, 606, 673, 674, 681, 700, 723, 748, 807, 818], "ζ = 1": [72, 78, 90, 100, 107, 112, 116, 122, 144, 153, 157, 165, 168, 170, 177, 181, 184, 192, 202, 210, 214, 225, 240, 244, 263, 266, 273, 277, 293, 294, 317, 328, 336, 350, 351, 358, 358, 363, 372, 386, 390, 391, 395, 401, 403, 429, 450, 450, 450, 459, 477, 505, 558, 564, 570, 574, 598, 615, 636, 657, 678, 742, 752, 763, 771, 822]}, "(0, 0, ζ)": {"ζ = 0": [0, 0, 0, 67, 74, 75, 118, 118, 123, 125, 132, 163, 168, 175, 177, 178, 187, 193, 200, 219, 222, 234, 242, 244, 260, 263, 284, 288, 299, 302, 321, 328, 329, 330, 340, 348, 349, 352, 358, 394, 396, 419, 420, 422, 431, 441, 441, 449, 466, 497, 504, 507, 520, 530, 540, 570, 595, 625, 651, 672, 706, 727, 730, 763, 774, 812], "ζ = 1/2*": [57, 57, 77, 83, 85, 115, 119, 123, 134, 138, 144, 155, 164, 167, 168, 176, 189, 190, 203, 204, 222, 225, 248, 250, 265, 266, 274, 280, 282, 311, 324, 327, 335, 336, 336, 351, 354, 356, 369, 390, 391, 408, 410, 421, 422, 425, 431, 454, 464, 474, 483, 508, 544, 549, 560, 566, 613, 619, 634, 655, 695, 734, 749, 761, 773, 818], "ζ = 1": [72, 78, 90, 100, 107, 112, 116, 122, 144, 153, 157, 165, 168, 170, 177, 181, 184, 192, 202, 210, 214, 225, 240, 244, 263, 266, 273, 277, 293, 294, 317, 328, 336, 350, 351, 358, 358, 363, 372, 386, 390, 391, 395, 401, 403, 429, 450, 450, 450, 459, 477, 505, 558, 564, 570, 574, 598, 615, 636, 657, 678, 742, 752, 763, 771, 822]}}, "density_of_states": {"bin_width_cm-1": 50, "percent_of_modes": [0, 7, 8, 12, 8, 8, 10, 9, 10, 3, 5, 4, 4, 4, 3, 2, 2]}, "mean_frequency_cm-1": 356, "mean_frequency_by_element_cm-1": {"Y": 161, "Sc": 290, "Sb": 253, "O": 436}, "debye_temperature_of_the_mean_frequency_K": 683, "widest_gap_cm-1": 7, "branch_groups": [{"branches": 56, "range_cm-1": [0, 587], "kinetic_energy_percent": {"O": 58, "Y": 21, "Sc": 11, "Sb": 10}}, {"branches": 10, "range_cm-1": [594, 822], "kinetic_energy_percent": {"O": 96}}], "zero_point_energy_meV_per_atom": 66.2, "vibrational_free_energy_meV_per_atom": {"50 K": 66, "100 K": 65, "200 K": 56, "298 K": 40, "600 K": -46, "1000 K": -215}, "vibrational_entropy_J_per_K_mol_atoms": {"50 K": 1.1, "100 K": 4.5, "200 K": 12.4, "298 K": 19.3, "600 K": 34.3, "1000 K": 46.4}, "isochoric_heat_capacity_J_per_K_mol_atoms": {"50 K": 2.6, "100 K": 7.7, "200 K": 15.2, "298 K": 19.1, "600 K": 23.1, "1000 K": 24.3}, "isochoric_specific_heat_at_298_K_J_per_g_K": 0.461, "mean_on_site_force_constant_N_per_m": {"Y": 182, "Sc": 256, "Sb": 633, "O": 211}, "rms_displacement_along_one_axis_at_298_K_Å": {"Y": 0.078, "Sc": 0.062, "Sb": 0.05, "O": 0.078}, "rms_displacement_along_one_axis_at_0_K_Å": {"Y": 0.039, "Sc": 0.039, "Sb": 0.027, "O": 0.055}, "rms_displacement_by_axis_at_298_K_Å": {"Y": {"a": 0.079, "b": 0.076, "c": 0.079}, "Sc": {"a": 0.064, "b": 0.061, "c": 0.061}, "Sb": {"a": 0.051, "b": 0.048, "c": 0.05}, "O": {"a": 0.08, "b": 0.075, "c": 0.077}}}, "structure": {"cell": {"a": 7.274, "b": 7.374, "c": 10.327}, "sites": [["Y", "4a", 0, 0, 0], ["Y", "4c", 0.25, 0.25, 0.25], ["Sc", "4d", 0.25, 0.25, 0.75], ["Sb", "4b", 0, 0, 0.5], ["O", "4e", 0, 0.25, 0.1293], ["O", "4e", 0, 0.25, 0.4281], ["O", "4e", 0, 0.25, 0.8495], ["O", "16j", 0.2006, 0.0291, 0.6255]], "relaxed_in": "r²SCAN", "starting_structure": "a guess, made by putting other elements into another crystal's structure, and relaxing or resizing it with learned potentials"}, "ground_state": {"method": "r²SCAN", "program": "dft", "energy_above_hull_meV_per_atom": 0, "magnetic_order": "none"}, "notes_on_the_results": {"notes": ["The optical frequencies at Γ are without the shift of the longitudinal modes, which takes none above the highest.", "The zone's boundary is listed only where a wave doubles the cell. The softest mode there has 97% of its kinetic energy on Y. Y moves furthest."]}, "run_times": {"this_property": ["r²SCAN single point (22 atoms, 4×4×4 k-mesh): 20 s on 4 vCPUs (AMD EPYC).", "r²SCAN single point, 93 runs: from 8 s (22 atoms, 4×4×4 k-mesh) to 40 s (44 atoms, 32 k-points) on 16 vCPUs, summing to 35 min.", "r²SCAN DFPT permittivity and Born charges with their ground state (22 atoms, 45 k-points, further k-points of its own for the field's response): 20 s on 16 vCPUs (AMD EPYC).", "phonopy, phonon spectrum and thermal properties from given force constants (22 atoms): 6 s on 4 vCPUs (AMD EPYC).", "phonopy, phonon density of states from given force constants (22 atoms): 4 s on 4 vCPUs (AMD EPYC).", "phonopy, phonon dispersion from given force constants (22 atoms): 2 s on 4 vCPUs (AMD EPYC).", "Together these used 9.6 vCPU-hours."]}}